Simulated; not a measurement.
{"formula": "Zr5NbMn6", "space_group": "Immm", "property": "magnetic ground state among collinear orders", "method": {"name": "r²SCAN", "program": "dft", "known_error": "On metals of V to Ni other than oxides and halides in our tests, it told rightly whether a magnet has a net moment or is an antiferromagnet in 82 of 96, made strong magnets' net moments 14% too large on average, and gave moments to 13 of 22 that have no magnetic order. Its competing phases and elements may have used any of our builds. Put on one zero, their energies agreed within 0.13 meV per atom in nine of ten, but about one magnetic run in fifty ended in another state."}, "notes": ["The moments are spins alone, and a site's is that within a sphere whose radius is about 0.4 of its atom's shortest bond.", "A label such as Zr1 counts that element's sites, in the structure's order.", "Moments that are too large can reverse the polarisation's sign, as they do in iron.", "In our tests r²SCAN made most magnetic metals' net moments too large, a few by over half. A weak moment can be several times too large, and even a large one may not be real.", "r²SCAN's large moments on Mn made several metals' volumes over 5% too large in our tests."], "caution": "Some of these results are doubtful; see the notes after them.", "structure": {"cell": {"a": 4.634, "b": 6.955, "c": 13.78}, "sites": [["Zr", "2a", 0, 0, 0], ["Zr", "4i", 0, 0, 0.3109], ["Zr", "4j", 0.5, 0, 0.1565], ["Nb", "2d", 0.5, 0, 0.5], ["Mn", "4h", 0, 0.2113, 0.5], ["Mn", "8l", 0, 0.2836, 0.1524]], "relaxed_in": "r²SCAN", "starting_structure": "a guess, made by putting other elements into a known structure and scaling its cell"}, "values": {"magnetic_order": "ferrimagnetic", "kind_of_order_is_decided_in_this_method": true, "net_moment_μB_per_formula_unit": 15.47, "magnetisation_T": 0.81, "site_moments_μB": {"Zr1": -0.57, "Zr2": -0.46, "Zr3": -0.63, "Nb": -1.04, "Mn1": 3.61, "Mn2": 3.46}, "spin_polarisation_at_fermi_level_percent": -32, "list_of_orders": [{"order": "parallel spins on Mn1 and Mn2 with Zr1, Zr3 and Nb opposed", "energy_meV_per_magnetic_atom": 0}, {"order": "spins opposed in none of the Mn1–Mn1 pairs at 2.94 Å, none of the Mn1–Mn2 pairs at 3.13 Å and all of the Mn2–Mn2 pairs at 3.55 Å", "energy_meV_per_magnetic_atom": 93}, {"order": "spins opposed in none of the Mn1–Mn1 pairs at 2.94 Å, none of the Mn1–Mn2 pairs at 3.13 Å and half of the Mn2–Mn2 pairs at 3.55 Å", "energy_meV_per_magnetic_atom": 106}, {"order": "spins opposed in all of the Mn1–Mn1 pairs at 2.94 Å, half of the Mn1–Mn2 pairs at 3.13 Å and half of the Mn2–Mn2 pairs at 3.55 Å", "energy_meV_per_magnetic_atom": 213}]}, "ground_state": {"method": "r²SCAN", "program": "dft", "energy_above_hull_meV_per_atom": 108}, "notes_on_the_results": {"notes": ["By their coarse meshes of k-points, the list's energies can be several meV off.", "The polarisation is averaged over about 0.1 eV, and is negative since it favours the minority spin.", "This is the lowest state found from 25 collinear starts. The list's distances and energies, per Mn, are from rougher runs with fewer k-points, on the structure relaxed from parallel spins. With the two compared states relaxed and with the full k-points, the best other state of this shape whose large spins aren't parallel lies 75 meV per Mn higher. One opposed order ends in a cell of another shape, which differs from this one by a strain of up to 13%, and lies 38 meV per Mn above this state. That isn't a coupling of the spins. An order that turns over less often, as with two layers up and two down, or unevenly, as with one spin in four, lies closer to parallel spins, at +38 meV per Mn with the full k-points, but isn't counted as the best other state. The list leaves out further states, from +193 up."]}}